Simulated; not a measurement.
{"material": "Fm-3m SrO(100) on Pmc2₁ AlInN₂(010) [wurtzite (10-10)]", "family": "junctions of semiconductors and insulators", "design": {"substrate": "AlInN2", "film": "SrO", "fit": 1}, "method": "One abrupt interface between two stoichiometric slabs in vacuum, at 0 K, with the film strained to the substrate. Indices are on the axes of each space group's standard setting. Each crystal was relaxed beforehand in r²SCAN+rVV10 in VASP. The learned potential PET-MAD ranked its faces and endings, and with D3 chose the arrangement, and but for magnetic metals and some other magnets set the film's thinning and inner displacements and each slab's far face, which DFT holds as they are. r²SCAN+rVV10 in our DFT code (PAW, 480 eV, dipole correction) relaxed up to 6 Å on each side of the interface, and the same atoms of each slab alone, for up to three pairs of endings. The values are those of the pair with the highest work of separation less the cost of its two cuts, which is the potential's less what the bare slabs gain in DFT. Band edges are those of the unstrained bulk crystals in HSE06, plus any spin–orbit shift from r²SCAN in VASP, lined up by the atoms' potentials in each slab's middle, and followed to the interface along any field there.", "check_against_measurements": {"summary": "The valence offsets were compared with published measurements on 103 pairs, whatever face was measured, and the conduction offsets on 40, many of them derived from measured gaps. They were 0.91 and 0.93 eV off (root mean square). Half of the valence offsets were within 0.38 eV, but 19 missed by over 1 eV, and the worst by 3.9 eV. Sorted afterwards, those with a face that is said to be made neutral by a partly filled plane, or with a warning of a field, did no better than predicting no change, and those with a gap of over 6 eV were about 1.2 eV off. The work and the dipole are unchecked. About a fifth of the library was added after this comparison: most of its magnets, ordered alloys and semimetals, every crystal of over 24 atoms, and those with Pr, Nd or a noble gas.", "properties": {"valence offset": {"bar": "missed, with a mean error in a change of 0.92 eV, against a bar of 0.35 and 1.76 for predicting no change", "least_change_taken_as_resolved": "0.95 eV"}, "conduction offset": {"bar": "missed, with a mean error in a change of 0.70 eV, against a bar of 0.35 and 1.42 for predicting no change", "least_change_taken_as_resolved": "0.95 eV"}}}, "known_limit": "Our DFT code often warns that a k-mesh, which is shifted off Γ, lacks the crystal's symmetry. For 107 bulk crystals with that warning, the HSE06 gaps were within 0.1 eV of VASP's. Its effect on the slabs is untested.", "warnings": ["Under this face, AlInN₂'s ordered cell has planes with unlike shares of In and Al, where a random alloy's are alike. So its bare levels and the values belong to this ordering and ending, and needn't be the alloy's.", "AlInN₂ is a small ordered cell, which stands for a crystal whose mixed atoms are usually disordered. Its gap and band edges may differ from a random one's by a few tenths of an eV.", "Nothing tests how far the two crystals would react in time, or whether this interface could be grown. Other faces, endings or oxygen contents can give very different values."], "substrate": {"formula": "AlInN2", "space_group": "Pmc2_1", "lattice_lengths_A": [3.288, 5.762, 5.368], "face": "(010)", "cells_in_the_ending": 1, "outer_planes_before_relaxing": "InN, AlN at 1.0 Å, AlN at 2.7 Å", "on_the_relaxed_bare_face": "each element's outermost atom lies at a depth of 0.0 Å for N, 0.1 Å for In and 0.8 Å for Al", "hse06_gap_eV": 2.51, "r2scan_rvv10_gap_without_spin_orbit_coupling_eV": 1.75, "spin_orbit_coupling_included": true, "bare_ionisation_energy_eV": 6.04, "bare_electron_affinity_eV": 3.53}, "film": {"formula": "SrO", "space_group": "Fm-3m", "lattice_lengths_A": [5.149, 5.149, 5.149], "face": "(100)", "cells_in_the_ending": 1, "outer_planes_before_relaxing": "SrO, SrO at 2.6 Å", "on_the_relaxed_bare_face": "each element's outermost atom lies at a depth of 0.0 Å for Sr and 0.1 Å for O", "note": "The lattice lengths are the unstrained crystal's, and the bare levels the strained film's.", "hse06_gap_eV": 4.77, "r2scan_rvv10_gap_without_spin_orbit_coupling_eV": 3.75, "spin_orbit_coupling_included": true, "bare_ionisation_energy_eV": 4.76, "bare_electron_affinity_eV": -0.02}, "fit": "4 cells of SrO(100) on 3 of AlInN₂(010), with [001] along [001], in 53.0 Å² and 152 atoms; the film is strained by +4.3% and −4.2% in the plane and +0.4% along its normal", "values": {"valence_offset_eV": -1.11, "conduction_offset_eV": 1.15, "work_of_separation_J_per_m2": 1.07, "shortest_distance_across_A": 2.24, "interface_dipole_eV": -2.4, "alignment": "straddling (type I), with the lower conduction edge in AlInN₂ and the higher valence edge in AlInN₂"}, "standard_errors": {}, "definitions": {"valence_offset_eV": "The film's valence edge less the substrate's.", "conduction_offset_eV": "The film's conduction edge less the substrate's.", "work_of_separation_J_per_m2": "The energy to part the interface into two relaxed slabs, with the film still strained.", "shortest_distance_across_A": "The shortest distance between an atom of the substrate and one of the film.", "interface_dipole_eV": "How far joining raises the film's levels against the substrate's, from where a common vacuum level puts them."}, "search": ["the learned potential PET-MAD, with D3's dispersion, relaxed 32 placings, and has a work of separation of 1.06 J/m² for this one", "AlInN₂ ends, before relaxing and in one cell of its face, in InN, AlN at 1.0 Å, AlN at 2.7 Å", "SrO ends, before relaxing and in one cell of its face, in SrO, SrO at 2.6 Å", "AlInN₂'s indices are on its ordered cell's axes, and its (010) is the (10-10) face of its parent wurtzite"], "other_endings": [], "bonding": "shortest distance across 2.24 Å (O–In, the film's atom first); contacts within 1.17 times their covalent radii and 0.7 Å of both atoms' shortest: O–In 3.8 per nm² at 2.24–2.25 Å, Sr–N 3.8 per nm² at 2.58 Å, Sr–In 1.9 per nm² at 3.31 Å", "structure": {"cell_A": [[0.0, 5.368, 0.0], [-9.864, 0.0, 0.0], [0.0, 0.0, 53.76]], "symbols": "In N Al N N Al N In In N Al N N Al N In In N Al N N Al N In In N Al N N Al N In In N Al N N Al N In In N Al N N Al N In In N Al N N Al N In In N Al N N Al N In In N Al N N Al N In In N Al N N Al N In In N Al N N Al N In In N Al N N Al N In Sr O Sr O Sr O Sr O Sr O Sr O Sr O Sr O Sr O Sr O Sr O Sr O Sr O Sr O Sr O Sr O Sr O Sr O Sr O Sr O Sr O Sr O Sr O Sr O Sr O Sr O Sr O Sr O", "substrate_atoms": 96, "positions_from_the_learned_potential_A": [[-6.58, 5.17, 7.44], [-6.58, 3.13, 7.28], [-4.93, 2.66, 8.07], [-4.93, 0.78, 8.3], [-4.93, 3.48, 9.83], [-4.93, 5.35, 10.05], [-6.58, 0.51, 10.86], [-6.58, 2.69, 10.92], [-6.58, 5.36, 12.96], [-6.58, 3.18, 13.04], [-4.93, 2.67, 13.9], [-4.93, 0.8, 14.05], [-4.93, 3.48, 15.59], [-4.93, 5.36, 15.75], [-6.58, 0.5, 16.61], [-6.58, 2.68, 16.69], [-6.58, 5.36, 18.72], [-6.58, 3.18, 18.8], [-4.93, 2.67, 19.66], [-4.93, 0.8, 19.81], [-4.93, 3.48, 21.36], [-4.93, 5.36, 21.51], [-6.58, 0.5, 22.37], [-6.58, 2.68, 22.45], [-6.57, 0.01, 24.46], [-6.57, 3.19, 24.55], [-4.87, 2.67, 25.33], [-4.92, 0.8, 25.53], [-4.88, 3.49, 27.04], [-4.91, 5.36, 27.25], [-6.58, 0.47, 28.06], [-6.57, 2.49, 27.67], [-3.29, 5.17, 7.44], [-3.29, 3.13, 7.28], [-1.64, 2.66, 8.07], [-1.65, 0.78, 8.3], [-1.65, 3.48, 9.83], [-1.64, 5.35, 10.05], [-3.29, 0.51, 10.86], [-3.29, 2.69, 10.92], [-3.29, 5.36, 12.96], [-3.29, 3.18, 13.04], [-1.64, 2.67, 13.9], [-1.64, 0.8, 14.05], [-1.64, 3.48, 15.59], [-1.64, 5.36, 15.75], [-3.29, 0.5, 16.61], [-3.29, 2.68, 16.69], [-3.29, 5.36, 18.72], [-3.29, 3.18, 18.8], [-1.64, 2.67, 19.66], [-1.64, 0.8, 19.81], [-1.64, 3.48, 21.36], [-1.64, 5.36, 21.51], [-3.29, 0.5, 22.37], [-3.29, 2.68, 22.45], [-3.25, 0.01, 24.48], [-3.23, 3.2, 24.55], [-1.64, 2.65, 25.5], [-1.64, 0.77, 25.63], [-1.64, 3.43, 27.29], [-1.64, 5.35, 27.4], [-3.33, 0.47, 28.15], [-3.37, 2.59, 28.26], [-0.0, 5.17, 7.44], [-0.0, 3.13, 7.28], [-8.22, 2.66, 8.07], [-8.22, 0.78, 8.3], [-8.22, 3.48, 9.83], [-8.22, 5.35, 10.05], [-0.0, 0.51, 10.86], [-0.0, 2.69, 10.92], [0.0, 5.36, 12.96], [0.0, 3.18, 13.04], [-8.22, 2.67, 13.9], [-8.22, 0.8, 14.05], [-8.22, 3.48, 15.59], [-8.22, 5.36, 15.75], [0.0, 0.5, 16.61], [0.0, 2.68, 16.69], [0.0, 5.36, 18.72], [0.0, 3.18, 18.8], [-8.22, 2.67, 19.66], [-8.22, 0.8, 19.81], [-8.22, 3.48, 21.36], [-8.22, 5.36, 21.51], [0.0, 0.5, 22.37], [0.0, 2.68, 22.45], [-0.03, 0.01, 24.48], [-0.05, 3.2, 24.55], [-8.27, 2.67, 25.33], [-8.23, 0.8, 25.52], [-8.27, 3.49, 27.04], [-8.24, 5.36, 27.24], [-9.82, 0.47, 28.15], [-9.76, 2.59, 28.25], [-6.55, 2.79, 46.48], [-6.55, 0.09, 46.4], [-6.55, 0.11, 43.92], [-6.55, 2.78, 43.92], [-6.55, 2.79, 41.34], [-6.55, 0.1, 41.34], [-6.55, 0.1, 38.75], [-6.55, 2.79, 38.75], [-6.55, 2.79, 36.17], [-6.55, 0.1, 36.17], [-6.55, 0.1, 33.53], [-6.55, 2.75, 33.48], [-6.55, 2.82, 30.98], [-6.55, 5.25, 31.19], [-1.62, 2.79, 46.48], [-1.62, 0.09, 46.4], [-1.62, 0.11, 43.92], [-1.62, 2.78, 43.92], [-1.61, 2.79, 41.34], [-1.61, 0.1, 41.34], [-1.61, 0.1, 38.75], [-1.61, 2.79, 38.75], [-1.61, 2.79, 36.17], [-1.61, 0.1, 36.17], [-1.62, 0.12, 33.55], [-1.62, 2.78, 33.55], [-1.62, 2.84, 31.1], [-1.62, 5.35, 31.19], [-9.01, 0.1, 46.48], [-9.01, 2.78, 46.4], [-9.01, 2.79, 43.92], [-9.01, 0.1, 43.92], [-9.01, 0.1, 41.34], [-9.01, 2.79, 41.34], [-9.01, 2.79, 38.75], [-9.01, 0.1, 38.75], [-9.01, 0.1, 36.17], [-9.01, 2.79, 36.17], [-9.01, 2.78, 33.65], [-9.02, 0.16, 33.67], [-9.03, 0.09, 30.56], [-9.1, 2.82, 30.39], [-4.08, 0.1, 46.48], [-4.08, 2.78, 46.4], [-4.08, 2.79, 43.92], [-4.08, 0.1, 43.92], [-4.08, 0.1, 41.34], [-4.08, 2.79, 41.34], [-4.08, 2.79, 38.75], [-4.08, 0.1, 38.75], [-4.08, 0.1, 36.17], [-4.08, 2.79, 36.17], [-4.09, 2.79, 33.65], [-4.08, 0.14, 33.66], [-4.07, 0.09, 30.58], [-4.01, 2.82, 30.4]], "relaxed_positions_A": [[-6.58, 5.17, 7.44], [-6.58, 3.13, 7.28], [-4.93, 2.66, 8.07], [-4.93, 0.78, 8.3], [-4.93, 3.48, 9.83], [-4.93, 5.35, 10.05], [-6.58, 0.51, 10.86], [-6.58, 2.69, 10.92], [-6.58, 5.36, 12.96], [-6.58, 3.18, 13.04], [-4.93, 2.67, 13.9], [-4.93, 0.8, 14.05], [-4.93, 3.48, 15.59], [-4.93, 5.36, 15.75], [-6.58, 0.5, 16.61], [-6.58, 2.68, 16.69], [-6.58, 5.36, 18.72], [-6.58, 3.18, 18.8], [-4.93, 2.67, 19.66], [-4.93, 0.8, 19.81], [-4.93, 3.48, 21.36], [-4.93, 5.36, 21.51], [-6.58, 0.5, 22.37], [-6.58, 2.68, 22.45], [-6.57, 0.0, 24.47], [-6.57, 3.19, 24.55], [-4.88, 2.67, 25.34], [-4.92, 0.81, 25.53], [-4.89, 3.49, 27.05], [-4.91, 5.36, 27.26], [-6.58, 0.46, 28.07], [-6.57, 2.48, 27.7], [-3.29, 5.17, 7.44], [-3.29, 3.13, 7.28], [-1.64, 2.66, 8.07], [-1.65, 0.78, 8.3], [-1.65, 3.48, 9.83], [-1.64, 5.35, 10.05], [-3.29, 0.51, 10.86], [-3.29, 2.69, 10.92], [-3.29, 5.36, 12.96], [-3.29, 3.18, 13.04], [-1.64, 2.67, 13.9], [-1.64, 0.8, 14.05], [-1.64, 3.48, 15.59], [-1.64, 5.36, 15.75], [-3.29, 0.5, 16.61], [-3.29, 2.68, 16.69], [-3.29, 5.36, 18.72], [-3.29, 3.18, 18.8], [-1.64, 2.67, 19.66], [-1.64, 0.8, 19.81], [-1.64, 3.48, 21.36], [-1.64, 5.36, 21.51], [-3.29, 0.5, 22.37], [-3.29, 2.68, 22.45], [-3.26, 0.01, 24.49], [-3.24, 3.19, 24.56], [-1.64, 2.65, 25.51], [-1.64, 0.77, 25.64], [-1.64, 3.43, 27.29], [-1.64, 5.35, 27.41], [-3.33, 0.46, 28.16], [-3.38, 2.59, 28.26], [-0.0, 5.17, 7.44], [-0.0, 3.13, 7.28], [-8.22, 2.66, 8.07], [-8.22, 0.78, 8.3], [-8.22, 3.48, 9.83], [-8.22, 5.35, 10.05], [-0.0, 0.51, 10.86], [-0.0, 2.69, 10.92], [0.0, 5.36, 12.96], [0.0, 3.18, 13.04], [-8.22, 2.67, 13.9], [-8.22, 0.8, 14.05], [-8.22, 3.48, 15.59], [-8.22, 5.36, 15.75], [0.0, 0.5, 16.61], [0.0, 2.68, 16.69], [0.0, 5.36, 18.72], [0.0, 3.18, 18.8], [-8.22, 2.67, 19.66], [-8.22, 0.8, 19.81], [-8.22, 3.48, 21.36], [-8.22, 5.36, 21.51], [0.0, 0.5, 22.37], [0.0, 2.68, 22.45], [-0.03, 0.01, 24.49], [-0.05, 3.19, 24.56], [-8.27, 2.67, 25.34], [-8.22, 0.81, 25.53], [-8.26, 3.49, 27.04], [-8.24, 5.36, 27.26], [-9.82, 0.47, 28.15], [-9.76, 2.59, 28.26], [-6.55, 2.79, 46.48], [-6.55, 0.1, 46.4], [-6.55, 0.11, 43.92], [-6.55, 2.79, 43.92], [-6.55, 2.79, 41.33], [-6.55, 0.11, 41.33], [-6.55, 0.11, 38.75], [-6.55, 2.79, 38.75], [-6.55, 2.79, 36.17], [-6.55, 0.11, 36.17], [-6.55, 0.11, 33.55], [-6.55, 2.76, 33.48], [-6.55, 2.83, 30.99], [-6.55, 5.26, 31.21], [-1.62, 2.79, 46.48], [-1.62, 0.1, 46.4], [-1.62, 0.11, 43.92], [-1.62, 2.79, 43.92], [-1.62, 2.79, 41.33], [-1.62, 0.11, 41.33], [-1.62, 0.11, 38.75], [-1.62, 2.79, 38.75], [-1.62, 2.79, 36.17], [-1.62, 0.11, 36.17], [-1.62, 0.12, 33.57], [-1.62, 2.79, 33.55], [-1.62, 2.84, 31.1], [-1.62, 5.35, 31.2], [-9.02, 0.11, 46.48], [-9.02, 2.78, 46.4], [-9.02, 2.8, 43.92], [-9.02, 0.1, 43.92], [-9.02, 0.11, 41.33], [-9.02, 2.79, 41.33], [-9.02, 2.79, 38.75], [-9.02, 0.11, 38.75], [-9.02, 0.11, 36.17], [-9.02, 2.79, 36.17], [-9.01, 2.79, 33.65], [-9.02, 0.16, 33.65], [-9.03, 0.1, 30.58], [-9.1, 2.83, 30.39], [-4.09, 0.11, 46.48], [-4.09, 2.78, 46.4], [-4.09, 2.8, 43.92], [-4.09, 0.1, 43.92], [-4.08, 0.11, 41.33], [-4.08, 2.79, 41.33], [-4.08, 2.79, 38.75], [-4.08, 0.11, 38.75], [-4.08, 0.11, 36.17], [-4.08, 2.79, 36.17], [-4.09, 2.79, 33.65], [-4.08, 0.15, 33.65], [-4.07, 0.1, 30.6], [-4.01, 2.83, 30.4]], "largest_force_eV_per_A": 0.048}, "run_times": ["structure search with the learned potential PET-MAD and D3 (152 atoms): 299 s on 16 vCPUs (AMD EPYC).", "r²SCAN+rVV10 potentials and edges of a bulk crystal in our DFT code, 2 runs (2 to 8 atoms): 5 to 6 s each on 16 vCPUs (AMD EPYC, Intel Xeon).", "HSE06 band edges of a bulk crystal in our DFT code, 2 runs (2 to 8 atoms): 6 to 9 s each on 16 vCPUs (AMD EPYC, Intel Xeon).", "r²SCAN+rVV10 relaxation of a slab in our DFT code, 3 runs (56 to 152 atoms): 51 to 188 s each on 16 vCPUs (AMD EPYC, Intel Xeon).", "r²SCAN+rVV10 single point of a slab in our DFT code, 3 runs (56 to 152 atoms): 28 to 81 s each on 16 vCPUs (AMD EPYC)."]}